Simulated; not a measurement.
{"series": "added HX (4.4 per nm², or 6/7 for each (1×1) cell of the unreconstructed face), on hydroxylated α-Al₂O₃(0001), with 15.3 bridging OH per nm²", "what_changes": "the halogen X", "about": "These values are gathered from the members' own records, and the series may have further members that aren't given here. A pair of members is compared in the methods that have both. The methods disagree on it if two put it in opposite orders, each by more than any stated margin, and it's otherwise too close to tell if one is within that margin. Signs are counted likewise. A percentage is null where the mean size is within the margin. Agreement between methods doesn't show that they're right.", "quantities": [{"quantity": "the mean energy of HX(g) → HX(surface, split or whole), in eV", "methods_and_checks": ["r²SCAN+rVV10, on the lowest structures that a search on learned potentials and DFT's relaxations found. A mean or a change counts from the starting surface. RPBE, rev-vdW-DF2 and HSE06 are single points on the r²SCAN+rVV10 structures and lattice, and of those only rev-vdW-DF2 has dispersion. The cell keeps the untreated lattice, so a modified layer can be strained. Energies have no zero-point, thermal or spin–orbit terms, and none is a barrier. These values haven't been checked against measurements."], "members": [{"member": "F", "note": "Back bonds broken in the cell: 12 (12 of them to the starting surface's bridging OH, NHₓ or F). Added atoms that lie beneath a neighbour, other than H on N, O or a halogen: 0. Still whole: 0 of the 6 HF. Formed, and still on the surface: 6 H₂O.", "r²SCAN+rVV10": -1.35, "RPBE": -1.07, "rev-vdW-DF2": -1.26, "HSE06": -1.19}, {"member": "Cl", "note": "The added atoms lie on the surface, and break none of its back bonds. Still whole: 3 of the 6 HCl. Formed, and still on the surface: 3 H₂O (3 bonded to an atom of the surface).", "r²SCAN+rVV10": -0.72, "RPBE": -0.26, "rev-vdW-DF2": -0.68, "HSE06": -0.47}], "agreement": {"margin": 0.03, "all methods": {"on_each_member's_sign": {"agree": 2, "disagree": 0}, "on_each_pair's_order": {"agree": 1, "disagree": 0}}, "RPBE against r²SCAN+rVV10": {"on_each_member's_sign": {"agree": 2, "disagree": 0}, "on_each_pair's_order": {"agree": 1, "disagree": 0}, "mean_difference": 0.37, "mean_absolute_difference_as_percent_of_the_mean_size": 35.7, "mean_absolute_difference_in_changes_between_members_as_percent_of_their_mean_size": 28.6}, "rev-vdW-DF2 against r²SCAN+rVV10": {"on_each_member's_sign": {"agree": 2, "disagree": 0}, "on_each_pair's_order": {"agree": 1, "disagree": 0}, "mean_difference": 0.065, "mean_absolute_difference_as_percent_of_the_mean_size": 6.3, "mean_absolute_difference_in_changes_between_members_as_percent_of_their_mean_size": 7.9}, "HSE06 against r²SCAN+rVV10": {"on_each_member's_sign": {"agree": 2, "disagree": 0}, "on_each_pair's_order": {"agree": 1, "disagree": 0}, "mean_difference": 0.205, "mean_absolute_difference_as_percent_of_the_mean_size": 19.8, "mean_absolute_difference_in_changes_between_members_as_percent_of_their_mean_size": 14.3}}}, {"quantity": "the rise of the vacuum level over the slab's inside, in eV", "methods_and_checks": [{"for": ["F"], "about": "r²SCAN+rVV10, on the lowest structures that a search on learned potentials and DFT's relaxations found. A mean or a change counts from the starting surface. RPBE, rev-vdW-DF2 and HSE06 are single points on the r²SCAN+rVV10 structures and lattice, and of those only rev-vdW-DF2 has dispersion. The cell keeps the untreated lattice, so a modified layer can be strained. Energies have no zero-point, thermal or spin–orbit terms, and none is a barrier. These values haven't been checked against measurements. A rebuilt layer's shift of levels depends on the structure that its search ended in, which all the methods share. In 76 such layers a second search moved it by a mean 22% (0.24 eV) in r²SCAN+rVV10, and by up to 2 eV, with a change of sign. It moved 78 plain overlayers' shifts by a mean 4%, and seven of those by 0.05 to 0.5 eV."}, {"for": ["Cl"], "about": "r²SCAN+rVV10, on the lowest structures that a search on learned potentials and DFT's relaxations found. A mean or a change counts from the starting surface. RPBE, rev-vdW-DF2 and HSE06 are single points on the r²SCAN+rVV10 structures and lattice, and of those only rev-vdW-DF2 has dispersion. The cell keeps the untreated lattice, so a modified layer can be strained. Energies have no zero-point, thermal or spin–orbit terms, and none is a barrier. These values haven't been checked against measurements."}], "members": [{"member": "F", "r²SCAN+rVV10": 1.31, "RPBE": 1.28, "rev-vdW-DF2": 1.27, "HSE06": 1.38}, {"member": "Cl", "r²SCAN+rVV10": 2.97, "RPBE": 2.94, "rev-vdW-DF2": 2.84, "HSE06": 3.04}], "agreement": {"margin": 0.03, "all methods": {"on_each_member's_sign": {"agree": 2, "disagree": 0}, "on_each_pair's_order": {"agree": 1, "disagree": 0}}, "RPBE against r²SCAN+rVV10": {"on_each_member's_sign": {"agree": 2, "disagree": 0}, "on_each_pair's_order": {"agree": 1, "disagree": 0}, "mean_difference": -0.03, "mean_absolute_difference_as_percent_of_the_mean_size": 1.4, "mean_absolute_difference_in_changes_between_members_as_percent_of_their_mean_size": 0.0}, "rev-vdW-DF2 against r²SCAN+rVV10": {"on_each_member's_sign": {"agree": 2, "disagree": 0}, "on_each_pair's_order": {"agree": 1, "disagree": 0}, "mean_difference": -0.085, "mean_absolute_difference_as_percent_of_the_mean_size": 4.0, "mean_absolute_difference_in_changes_between_members_as_percent_of_their_mean_size": 5.4}, "HSE06 against r²SCAN+rVV10": {"on_each_member's_sign": {"agree": 2, "disagree": 0}, "on_each_pair's_order": {"agree": 1, "disagree": 0}, "mean_difference": 0.07, "mean_absolute_difference_as_percent_of_the_mean_size": 3.3, "mean_absolute_difference_in_changes_between_members_as_percent_of_their_mean_size": 0.0}}}, {"quantity": "the energy to take off AlX₃(g), in eV", "methods_and_checks": ["r²SCAN+rVV10. Each value is one local removal from the lowest structure that a search found, with ligands from within 5 Å. What stays behind was only relaxed, so a value is an upper bound, and can jump by several eV between members with the atom that was within reach and how well its hole heals. All the methods share those structures, so their agreement doesn't make such a jump a trend in etching. None has been checked against a measurement. RPBE, rev-vdW-DF2 and HSE06 are single points on the r²SCAN+rVV10 structures and lattice, and of those only rev-vdW-DF2 has dispersion. The cell keeps the untreated lattice, so a modified layer can be strained. Energies have no zero-point, thermal or spin–orbit terms, and none is a barrier."], "members": [{"member": "F", "note": "Bonds cut: 4 Al–F and 4 Al–O. It had 2 of its 3 ligands, and took 1 from other atoms.", "r²SCAN+rVV10": 4.85, "RPBE": 2.36, "rev-vdW-DF2": 4.04, "HSE06": 3.74}, {"member": "Cl", "note": "Bonds cut: 6 Al–O and 3 Cl–H. It had none of its 3 ligands, and took 3 from other atoms.", "r²SCAN+rVV10": 3.68, "RPBE": 1.8, "rev-vdW-DF2": 3.49, "HSE06": 2.77}], "agreement": {"margin": 0.03, "all methods": {"on_each_member's_sign": {"agree": 2, "disagree": 0}, "on_each_pair's_order": {"agree": 1, "disagree": 0}}, "RPBE against r²SCAN+rVV10": {"on_each_member's_sign": {"agree": 2, "disagree": 0}, "on_each_pair's_order": {"agree": 1, "disagree": 0}, "mean_difference": -2.19, "mean_absolute_difference_as_percent_of_the_mean_size": 51.2, "mean_absolute_difference_in_changes_between_members_as_percent_of_their_mean_size": 52.1}, "rev-vdW-DF2 against r²SCAN+rVV10": {"on_each_member's_sign": {"agree": 2, "disagree": 0}, "on_each_pair's_order": {"agree": 1, "disagree": 0}, "mean_difference": -0.5, "mean_absolute_difference_as_percent_of_the_mean_size": 11.7, "mean_absolute_difference_in_changes_between_members_as_percent_of_their_mean_size": 53.0}, "HSE06 against r²SCAN+rVV10": {"on_each_member's_sign": {"agree": 2, "disagree": 0}, "on_each_pair's_order": {"agree": 1, "disagree": 0}, "mean_difference": -1.01, "mean_absolute_difference_as_percent_of_the_mean_size": 23.7, "mean_absolute_difference_in_changes_between_members_as_percent_of_their_mean_size": 17.1}}}, {"quantity": "the energy to take off H₂O(g), in eV", "methods_and_checks": ["r²SCAN+rVV10. Each value is one local removal from the lowest structure that a search found, with ligands from within 5 Å. What stays behind was only relaxed, so a value is an upper bound, and can jump by several eV between members with the atom that was within reach and how well its hole heals. All the methods share those structures, so their agreement doesn't make such a jump a trend in etching. None has been checked against a measurement. RPBE, rev-vdW-DF2 and HSE06 are single points on the r²SCAN+rVV10 structures and lattice, and of those only rev-vdW-DF2 has dispersion. The cell keeps the untreated lattice, so a modified layer can be strained. Energies have no zero-point, thermal or spin–orbit terms, and none is a barrier."], "members": [{"member": "F", "note": "Bonds cut: none. It had 2 of its 2 ligands already.", "r²SCAN+rVV10": 0.73, "RPBE": 0.36, "rev-vdW-DF2": 0.69, "HSE06": 0.53}, {"member": "Cl", "note": "Bonds cut: 2 Al–O and 1 Cl–H. It had 1 of its 2 ligands, and took 1 from other atoms.", "r²SCAN+rVV10": 1.32, "RPBE": 0.85, "rev-vdW-DF2": 1.26, "HSE06": 1.02}], "agreement": {"margin": 0.03, "all methods": {"on_each_member's_sign": {"agree": 2, "disagree": 0}, "on_each_pair's_order": {"agree": 1, "disagree": 0}}, "RPBE against r²SCAN+rVV10": {"on_each_member's_sign": {"agree": 2, "disagree": 0}, "on_each_pair's_order": {"agree": 1, "disagree": 0}, "mean_difference": -0.42, "mean_absolute_difference_as_percent_of_the_mean_size": 41.0, "mean_absolute_difference_in_changes_between_members_as_percent_of_their_mean_size": 16.9}, "rev-vdW-DF2 against r²SCAN+rVV10": {"on_each_member's_sign": {"agree": 2, "disagree": 0}, "on_each_pair's_order": {"agree": 1, "disagree": 0}, "mean_difference": -0.05, "mean_absolute_difference_as_percent_of_the_mean_size": 4.9, "mean_absolute_difference_in_changes_between_members_as_percent_of_their_mean_size": 3.4}, "HSE06 against r²SCAN+rVV10": {"on_each_member's_sign": {"agree": 2, "disagree": 0}, "on_each_pair's_order": {"agree": 1, "disagree": 0}, "mean_difference": -0.25, "mean_absolute_difference_as_percent_of_the_mean_size": 24.4, "mean_absolute_difference_in_changes_between_members_as_percent_of_their_mean_size": 16.9}}}]}